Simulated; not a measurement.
{"material": "Pnma SrCaGe(100) on Ibam Ba₂ZnAs₂(010)", "family": "junctions of semiconductors and insulators", "design": {"substrate": "Ba2ZnAs2", "film": "SrCaGe", "fit": 1}, "method": "One abrupt interface between two stoichiometric slabs in vacuum, at 0 K, with the film strained to the substrate. Each crystal was relaxed beforehand in r²SCAN+rVV10 in VASP. The learned potential PET-MAD ranked its faces and endings, and with D3 chose the arrangement, and but for a ferromagnet set the film's thinning and inner displacements and each slab's far face, which DFT holds as they are. r²SCAN+rVV10 in our DFT code (PAW, 480 eV, dipole correction) relaxed up to 6 Å on each side of the interface, and the same atoms of each slab alone, for up to three pairs of endings. The values are those of the pair with the highest work of separation less what its two cuts cost in the potential. Band edges are those of the unstrained bulk crystals in HSE06, plus any spin–orbit shift from r²SCAN in VASP, lined up by the atoms' potentials in each slab's middle, and followed to the interface along any field there.", "check_against_measurements": {"summary": "The valence offsets were compared with published measurements on 103 pairs, whatever face was measured, and the conduction offsets on 40, many of them derived from measured gaps. They were 0.91 and 0.93 eV off (root mean square). Half of the valence offsets were within 0.38 eV, but 19 missed by over 1 eV, and the worst by 3.9 eV. Sorted afterwards, those with a face that is said to be made neutral by a partly filled plane, or with a warning of a field, did no better than predicting no change, and those with a gap of over 6 eV were about 1.2 eV off. The work and the dipole are unchecked. About a fifth of the library was added after this comparison: most of its magnets, ordered alloys and semimetals, every crystal of over 24 atoms, and those with Pr, Nd or a noble gas.", "properties": {"valence offset": {"bar": "missed, with a mean error in a change of 0.92 eV, against a bar of 0.35 and 1.76 for predicting no change", "least_change_taken_as_resolved": "0.95 eV"}, "conduction offset": {"bar": "missed, with a mean error in a change of 0.70 eV, against a bar of 0.35 and 1.42 for predicting no change", "least_change_taken_as_resolved": "0.95 eV"}}}, "known_limit": "Our DFT code often warns that a k-mesh, which is shifted off Γ, lacks the crystal's symmetry. For 107 bulk crystals with that warning, the HSE06 gaps were within 0.1 eV of VASP's. Its effect on the slabs is untested.", "warnings": ["Nothing tests whether the two crystals would react, or whether this interface could be grown. Other faces, endings or oxygen contents can give very different values."], "substrate": {"formula": "Ba2ZnAs2", "space_group": "Ibam", "lattice_lengths_A": [6.881, 13.437, 6.543], "face": "(010)", "cells_in_the_ending": 1, "outer_planes_before_relaxing": "Ba₂, As₂ at 0.4 Å, Zn₂ at 1.9 Å", "hse06_gap_eV": 1.12, "spin_orbit_coupling_included": true, "bare_ionisation_energy_eV": 2.93, "bare_electron_affinity_eV": 1.81}, "film": {"formula": "SrCaGe", "space_group": "Pnma", "lattice_lengths_A": [8.089, 4.923, 9.116], "face": "(100)", "cells_in_the_ending": 1, "outer_planes_before_relaxing": "Sr, Ca at 1.0 Å, Ge₂ at 1.8 Å, Ca at 2.7 Å", "hse06_gap_eV": 0.86, "spin_orbit_coupling_included": true, "bare_ionisation_energy_eV": 2.44, "bare_electron_affinity_eV": 1.59}, "fit": "2 cells of SrCaGe(100) on 2 of Ba₂ZnAs₂(010), with [010] along [101], in 90.0 Å² and 152 atoms; the film is strained by +4.9% and −4.3% in the plane and +0.1% along its normal", "values": {"valence_offset_eV": 0.51, "conduction_offset_eV": 0.25, "work_of_separation_J_per_m2": 0.96, "shortest_distance_across_A": 2.99, "interface_dipole_eV": 0.02, "alignment": "staggered (type II), with the lower conduction edge in Ba₂ZnAs₂ and the higher valence edge in SrCaGe"}, "standard_errors": {}, "definitions": {"valence_offset_eV": "The film's valence edge less the substrate's.", "conduction_offset_eV": "The film's conduction edge less the substrate's.", "work_of_separation_J_per_m2": "The energy to part the interface into two relaxed slabs, with the film still strained.", "shortest_distance_across_A": "The shortest distance between an atom of the substrate and one of the film.", "interface_dipole_eV": "How far joining raises the film's levels against the substrate's, from where a common vacuum level puts them."}, "search": ["the learned potential PET-MAD, with D3's dispersion, relaxed 32 placings, and has a work of separation of 1.00 J/m² for this one", "Ba₂ZnAs₂ ends, before relaxing and in one cell of its face, in Ba₂, As₂ at 0.4 Å, Zn₂ at 1.9 Å", "SrCaGe ends, before relaxing and in one cell of its face, in Sr, Ca at 1.0 Å, Ge₂ at 1.8 Å, Ca at 2.7 Å"], "other_endings": [], "bonding": "shortest distance across 2.99 Å (Sr–As, the film's atom first); contacts within 1.17 times their covalent radii and 0.7 Å of both atoms' shortest: Sr–As 2.2 per nm² at 2.99–3.01 Å, Ca–As 2.2 per nm² at 3.03–3.06 Å, Ge–Ba 2.2 per nm² at 3.68 Å, Ca–Ba 1.1 per nm² at 4.45 Å", "structure": {"cell_A": [[6.543, 6.881, 0.0], [-6.543, 6.881, 0.0], [0.0, 0.0, 64.0]], "symbols": "Ba Ba As As Zn Zn As As Ba Ba Ba Ba As As Zn Zn As As Ba Ba Ba Ba As As Zn Zn As As Ba Ba Ba Ba As As Zn Zn As As Ba Ba Ba Ba As As Zn Zn As As Ba Ba Ba Ba As As Zn Zn As As Ba Ba Ba Ba As As Zn Zn As As Ba Ba Ba Ba As As Zn Zn As As Ba Ba Sr Ca Ge Ge Ca Sr Sr Ca Ge Ge Ca Sr Sr Ca Ge Ge Ca Sr Sr Ca Ge Ge Ca Sr Sr Ca Ge Ge Ca Sr Sr Ca Ge Ge Ca Sr Sr Ca Ge Ge Ca Sr Sr Ca Ge Ge Ca Sr Sr Ca Ge Ge Ca Sr Sr Ca Ge Ge Ca Sr Sr Ca Ge Ge Ca Sr Sr Ca Ge Ge Ca Sr", "substrate_atoms": 80, "positions_from_the_learned_potential_A": [[-0.0, 5.43, 7.33], [-3.27, 8.34, 7.33], [3.27, 4.83, 7.78], [-0.0, 8.94, 7.78], [1.64, 3.45, 9.22], [-1.64, 10.33, 9.23], [-3.27, 8.93, 10.61], [-0.0, 4.84, 10.61], [-0.0, 8.22, 11.07], [3.27, 5.55, 11.07], [-3.27, 8.98, 14.01], [0.0, 4.78, 14.01], [-0.0, 8.27, 14.44], [3.27, 5.5, 14.44], [4.91, 6.88, 15.88], [1.64, 6.88, 15.88], [0.0, 5.5, 17.33], [-3.27, 8.27, 17.33], [3.27, 4.78, 17.75], [-0.0, 8.98, 17.75], [0.0, 5.54, 20.73], [-3.27, 8.22, 20.73], [3.27, 4.83, 21.16], [-0.0, 8.94, 21.16], [1.64, 3.44, 22.6], [-1.64, 10.32, 22.6], [-3.27, 8.94, 24.05], [0.0, 4.83, 24.05], [-0.0, 8.22, 24.47], [3.27, 5.54, 24.47], [-3.23, 8.94, 27.41], [0.01, 4.77, 27.39], [-0.01, 8.27, 27.91], [3.31, 5.49, 27.82], [-1.6, 6.86, 29.33], [-4.84, 6.81, 29.3], [0.07, 5.43, 30.65], [-3.24, 8.26, 30.8], [3.37, 4.74, 31.02], [0.07, 8.8, 31.46], [-0.0, 12.31, 7.33], [3.27, 8.34, 7.33], [-3.28, 4.83, 7.78], [-0.0, 2.06, 7.78], [1.64, 10.33, 9.22], [-1.64, 3.45, 9.23], [3.27, 8.93, 10.61], [-0.0, 11.72, 10.61], [-0.0, 1.34, 11.07], [-3.27, 5.55, 11.07], [3.27, 8.98, 14.01], [0.0, 11.66, 14.01], [-0.0, 1.39, 14.44], [-3.27, 5.5, 14.44], [-1.64, 6.88, 15.88], [-4.91, 6.88, 15.88], [0.0, 12.38, 17.33], [3.27, 8.27, 17.33], [-3.27, 4.78, 17.75], [-0.0, 2.1, 17.75], [0.0, 12.42, 20.73], [3.27, 8.22, 20.73], [-3.27, 4.83, 21.16], [-0.0, 2.06, 21.16], [1.64, 10.32, 22.6], [-1.64, 3.44, 22.6], [3.27, 8.94, 24.05], [0.0, 11.71, 24.05], [-0.0, 1.34, 24.47], [-3.27, 5.54, 24.47], [3.29, 9.01, 27.38], [0.06, 11.61, 27.42], [0.08, 1.32, 27.84], [-3.22, 5.47, 27.94], [4.93, 6.87, 29.2], [1.66, 6.9, 29.23], [0.01, 12.34, 30.77], [3.3, 8.33, 30.56], [-3.27, 4.94, 31.48], [0.02, 2.0, 31.05], [-3.73, 5.56, 56.67], [0.17, 1.43, 56.04], [-0.1, 12.04, 55.41], [-1.67, 3.53, 54.89], [2.09, 9.81, 54.26], [4.51, 7.19, 53.3], [-4.58, 6.47, 52.92], [-2.04, 3.79, 51.85], [1.64, 10.18, 51.2], [0.0, 1.58, 50.95], [-0.43, 12.41, 50.25], [3.58, 8.21, 49.23], [-3.69, 5.52, 48.87], [0.32, 1.32, 47.85], [-0.11, 12.14, 47.15], [-1.75, 3.54, 46.91], [1.95, 9.92, 46.2], [4.49, 7.23, 45.18], [-4.6, 6.49, 44.83], [-2.06, 3.8, 43.8], [1.64, 10.18, 43.1], [0.0, 1.58, 42.86], [-0.43, 12.41, 42.15], [3.58, 8.21, 41.13], [-3.69, 5.52, 40.78], [0.32, 1.32, 39.75], [-0.11, 12.14, 39.05], [-1.75, 3.54, 38.81], [1.93, 9.94, 38.11], [4.52, 7.19, 37.09], [-4.62, 6.55, 36.69], [-2.17, 3.85, 35.75], [1.59, 10.15, 34.94], [0.02, 1.7, 34.71], [-0.19, 12.39, 33.8], [3.65, 7.99, 33.49], [-0.46, 9.0, 56.67], [3.44, 4.88, 56.04], [-3.37, 8.6, 55.41], [1.6, 6.97, 54.89], [-1.18, 6.37, 54.26], [1.24, 3.75, 53.3], [-1.3, 9.91, 52.92], [1.23, 7.23, 51.85], [-1.63, 6.74, 51.2], [3.27, 5.02, 50.95], [-3.7, 8.96, 50.25], [0.31, 4.77, 49.23], [-0.42, 8.96, 48.87], [3.59, 4.76, 47.85], [-3.38, 8.7, 47.15], [1.52, 6.98, 46.91], [-1.32, 6.48, 46.2], [1.22, 3.79, 45.18], [-1.33, 9.93, 44.83], [1.21, 7.24, 43.8], [-1.63, 6.74, 43.1], [3.27, 5.02, 42.86], [-3.7, 8.96, 42.15], [0.31, 4.77, 41.13], [-0.42, 8.96, 40.78], [3.59, 4.76, 39.75], [-3.38, 8.7, 39.05], [1.52, 6.98, 38.81], [-1.33, 6.49, 38.15], [1.24, 3.75, 37.08], [-1.36, 9.98, 36.59], [1.11, 7.34, 35.82], [-1.68, 6.72, 35.14], [3.32, 5.04, 34.7], [-3.55, 8.66, 33.81], [0.37, 4.83, 33.57]], "relaxed_positions_A": [[-0.0, 5.43, 7.33], [-3.27, 8.34, 7.33], [3.27, 4.83, 7.78], [-0.0, 8.94, 7.78], [1.64, 3.45, 9.22], [-1.64, 10.33, 9.23], [-3.27, 8.93, 10.61], [-0.0, 4.84, 10.61], [-0.0, 8.22, 11.07], [3.27, 5.55, 11.07], [-3.27, 8.98, 14.01], [0.0, 4.78, 14.01], [0.0, 8.27, 14.44], [3.27, 5.5, 14.44], [4.91, 6.88, 15.88], [1.64, 6.88, 15.88], [0.0, 5.5, 17.33], [-3.27, 8.27, 17.33], [3.27, 4.78, 17.75], [0.0, 8.98, 17.75], [0.0, 5.54, 20.73], [-3.27, 8.22, 20.73], [3.27, 4.83, 21.16], [0.0, 8.94, 21.16], [1.64, 3.44, 22.6], [-1.64, 10.32, 22.6], [-3.27, 8.94, 24.05], [0.0, 4.83, 24.05], [0.0, 8.22, 24.47], [3.27, 5.54, 24.47], [-3.24, 8.93, 27.44], [0.0, 4.77, 27.42], [-0.02, 8.26, 27.9], [3.28, 5.49, 27.83], [-1.61, 6.86, 29.37], [-4.83, 6.79, 29.33], [0.05, 5.43, 30.67], [-3.25, 8.28, 30.81], [3.36, 4.76, 31.02], [0.05, 8.76, 31.6], [-0.0, 12.31, 7.33], [3.27, 8.34, 7.33], [-3.28, 4.83, 7.78], [-0.0, 2.06, 7.78], [1.64, 10.33, 9.22], [-1.64, 3.45, 9.23], [3.27, 8.93, 10.61], [-0.0, 11.72, 10.61], [-0.0, 1.34, 11.07], [-3.27, 5.55, 11.07], [3.27, 8.98, 14.01], [0.0, 11.66, 14.01], [0.0, 1.39, 14.44], [-3.27, 5.5, 14.44], [-1.64, 6.88, 15.88], [-4.91, 6.88, 15.88], [0.0, 12.38, 17.33], [3.27, 8.27, 17.33], [-3.27, 4.78, 17.75], [0.0, 2.1, 17.75], [0.0, 12.42, 20.73], [3.27, 8.22, 20.73], [-3.27, 4.83, 21.16], [0.0, 2.06, 21.16], [1.64, 10.32, 22.6], [-1.64, 3.44, 22.6], [3.27, 8.94, 24.05], [0.0, 11.71, 24.05], [0.0, 1.34, 24.47], [-3.27, 5.54, 24.47], [3.26, 9.03, 27.43], [0.03, 11.61, 27.48], [0.06, 1.32, 27.84], [-3.23, 5.48, 27.93], [4.91, 6.88, 29.21], [1.62, 6.92, 29.26], [0.0, 12.33, 30.78], [3.28, 8.34, 30.58], [-3.28, 4.98, 31.62], [0.02, 1.99, 31.04], [-3.73, 5.57, 56.7], [0.18, 1.44, 56.07], [-0.09, 12.05, 55.44], [-1.67, 3.54, 54.91], [2.09, 9.82, 54.29], [4.52, 7.2, 53.32], [-4.57, 6.48, 52.94], [-2.04, 3.8, 51.87], [1.65, 10.18, 51.22], [0.01, 1.58, 50.98], [-0.42, 12.41, 50.28], [3.59, 8.22, 49.26], [-3.68, 5.52, 48.9], [0.32, 1.33, 47.88], [-0.1, 12.15, 47.17], [-1.74, 3.55, 46.94], [1.96, 9.93, 46.23], [4.5, 7.24, 45.21], [-4.59, 6.5, 44.85], [-2.05, 3.81, 43.83], [1.65, 10.18, 43.13], [0.01, 1.58, 42.88], [-0.42, 12.41, 42.18], [3.59, 8.22, 41.16], [-3.68, 5.52, 40.8], [0.32, 1.33, 39.78], [-0.1, 12.15, 39.07], [-1.74, 3.55, 38.84], [1.92, 9.96, 38.12], [4.52, 7.19, 37.13], [-4.64, 6.59, 36.68], [-2.17, 3.86, 35.78], [1.6, 10.16, 34.92], [0.02, 1.7, 34.71], [-0.2, 12.39, 33.8], [3.66, 8.0, 33.53], [-0.45, 9.01, 56.7], [3.45, 4.88, 56.07], [-3.36, 8.6, 55.44], [1.6, 6.98, 54.91], [-1.18, 6.38, 54.29], [1.25, 3.76, 53.32], [-1.3, 9.92, 52.94], [1.23, 7.24, 51.87], [-1.63, 6.74, 51.22], [3.28, 5.02, 50.98], [-3.69, 8.97, 50.28], [0.31, 4.78, 49.26], [-0.41, 8.96, 48.9], [3.59, 4.77, 47.88], [-3.37, 8.71, 47.17], [1.53, 6.99, 46.94], [-1.31, 6.49, 46.23], [1.23, 3.8, 45.21], [-1.32, 9.94, 44.85], [1.22, 7.25, 43.83], [-1.63, 6.74, 43.13], [3.28, 5.02, 42.88], [-3.69, 8.97, 42.18], [0.31, 4.78, 41.16], [-0.41, 8.96, 40.8], [3.59, 4.77, 39.78], [-3.37, 8.71, 39.07], [1.53, 6.99, 38.84], [-1.35, 6.51, 38.14], [1.25, 3.76, 37.13], [-1.37, 10.01, 36.59], [1.1, 7.36, 35.83], [-1.67, 6.72, 35.09], [3.35, 5.03, 34.69], [-3.54, 8.7, 33.82], [0.4, 4.81, 33.6]], "largest_force_eV_per_A": 0.033}, "run_times": ["structure search with the learned potential PET-MAD and D3 (152 atoms): 164 s on 16 vCPUs (AMD EPYC).", "r²SCAN+rVV10 potentials and edges of a bulk crystal in our DFT code, 2 runs (10 to 12 atoms): 11 to 16 s each on 16 vCPUs (AMD EPYC).", "HSE06 band edges of a bulk crystal in our DFT code, 2 runs (10 to 12 atoms): 9 to 13 s each on 16 vCPUs (AMD EPYC).", "r²SCAN+rVV10 relaxation of a slab in our DFT code, 3 runs (72 to 152 atoms): 80 to 549 s each on 16 vCPUs (AMD EPYC).", "r²SCAN+rVV10 single point of a slab in our DFT code, 3 runs (72 to 152 atoms): 32 to 147 s each on 16 vCPUs (AMD EPYC)."]}